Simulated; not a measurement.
{"formula": "HfCuIn", "space_group": "Cmcm", "property": "Bader charges", "method": {"name": "r²SCAN, with Bader's analysis of the density", "program": "our DFT code", "known_error": "In our tests on over 100 crystals, our DFT code's and VASP's mean charges of an element differed by 0.01 e in the median, and by about 0.3 e at most, in perchlorates, where our DFT code's match a calculation with all the electrons."}, "notes": ["A Bader charge is not an oxidation state: in a salt it's usually smaller, and in an alloy it also counts how the atoms share the space.", "Our own script averages the atoms' charges, and gives any maximum of the density on a bond between two like atoms of a non-metal or metalloid to those atoms.", "Electrons between the atoms, as in an electride, count as an atom's unless the density has a maximum there.", "The values leave out spin–orbit coupling."], "structure": {"cell": {"a": 4.377, "b": 11.19, "c": 4.375}, "sites": [["Hf", "4c", 0, 0.1024, 0.25], ["Cu", "4c", 0, 0.7507, 0.25], ["In", "4c", 0, 0.3995, 0.25]], "relaxed_in": "r²SCAN", "starting_structure": "a guess, made by putting other elements into a known structure and scaling its cell"}, "values": {"mean_charges_e": {"Hf": 1.12, "Cu": -0.73, "In": -0.39}, "mean_basin_volumes_Å3": {"Hf": 16.6, "Cu": 15.8, "In": 21.1}}, "ground_state": {"method": "r²SCAN", "program": "our DFT code", "energy_above_hull_meV_per_atom": 58, "magnetic_order": "none"}, "run_times": {"this_property": ["Our DFT code, r²SCAN single point with Bader charges (6 atoms, 864 k-points): 65 s on 4 vCPUs (Intel Xeon)."]}}